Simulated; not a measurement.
{"formula": "RaPdCl5", "space_group": "Immm", "property": "effective masses", "method": {"name": "r²SCAN+rVV10 without spin–orbit coupling or phonons, as the bare bands' conductivity masses, averaged over each edge's carriers at 300 K", "program": "The DFT code and BoltzTraP2 26.3.1", "known_error": "We have no test on magnets, whose masses depend strongly on the functional."}, "notes": ["The layers lie in the ab plane.", "A carrier's mass is the harmonic mean over directions.", "The distance to the next band is the least at one k-point, among the states within 0.1 eV of the edge.", "Spin–orbit coupling on its heavy atoms can change the masses markedly.", "The moments are held in their order, which a real crystal may have lost at 300 K. Another order, even of nearly the same energy, can halve or double a heavy mass.", "Values are capped at 50 mₑ. A heavier mass is only rough, and the interpolation's noise can make it far too light.", "The remaining notes are on the crystal's structure and ground state.", "Nearly all the compounds of Ra from which the hull is built are copies of like elements' compounds, so a missing competing phase is likelier than usual.", "r²SCAN+rVV10 can choose the wrong magnetic order, or give one to a crystal that really has none."], "caution": "Some of these results are doubtful; see the notes after them.", "structure": {"cell": {"a": 5.065, "b": 6.687, "c": 10.776}, "sites": [["Ra", "2a", 0, 0, 0], ["Pd", "2c", 0.5, 0.5, 0], ["Cl", "2d", 0.5, 0, 0.5], ["Cl", "8l", 0, 0.2509, 0.3516]], "relaxed_in": "r²SCAN+rVV10", "starting_structure": "a guess, made by putting other elements into another crystal's structure, with its cell estimated from like compounds, by learned potentials and a fit to DFT's volumes"}, "values": {"electron_mass_mₑ": 0.16, "electron_masses_by_direction_mₑ": {"along a": 0.054, "along b": 2.0, "along c": 15}, "electron_mass_within_layers_mₑ": 0.11, "electron_density_of_states_mass_mₑ": 1.0, "effective_density_of_conduction_states_at_300_K_per_cm3": 2.6e+19, "distance_to_the_next_conduction_band_of_its_spin_eV": 0.83, "hole_mass_mₑ": 0.13, "hole_masses_by_direction_mₑ": {"along a": 0.044, "along b": 3.3, "along c": "over 50"}, "hole_mass_within_layers_mₑ": 0.086, "hole_density_of_states_mass_mₑ": 2.0, "effective_density_of_valence_states_at_300_K_per_cm3": 6.9e+19, "distance_to_the_next_valence_band_of_its_spin_eV": 0.95}, "ground_state": {"method": "r²SCAN+rVV10", "program": "dft", "energy_above_hull_meV_per_atom": 0, "magnetic_order": "antiferromagnetic"}, "notes_on_the_results": {"notes": ["Holes: 0.044 mₑ along a, 3.27 along b and 210 along c, with a harmonic mean of 0.13. Within the layers the mass runs from 0.044 mₑ along a to 3.27 along b, with a harmonic mean of 0.086. Their density-of-states mass, with all bands and valleys, is 1.96 mₑ. At the edge's own wavevector, the next band of its spin lies 1.11 eV lower. Among the states within 0.1 eV of the edge, that vertical distance falls to about 0.95 eV.", "The gap of these bands, 0.21 eV, is well under HSE06's, 1.42, so a light band's mass is probably too light.", "The magnetic cell is twice as large as the crystal's primitive cell. That folds the bands, so the next band can be the same one, brought from another wavevector.", "The interpolation failed our checks on a uniform k-mesh of 144 points, so these masses are from one of 405, with any finer points near the band edges.", "The remaining notes are on the crystal's structure and ground state.", "In r²SCAN+rVV10, a gap as narrow as this crystal's is often half the real one, or less."]}, "run_times": {"this_property": ["r²SCAN+rVV10 single point with band energies, 16 runs (14 atoms, 288 k-points, spin-polarised): from 51 s (bands at 1 k-point) to 2.6 min (bands at 383 k-points) on 16 vCPUs, summing to 25 min.", "BoltzTraP2, band interpolation and Boltzmann transport (14 atoms, 4 bands, 729 irreducible k-points): 25 s on 4 vCPUs (AMD EPYC).", "BoltzTraP2, band interpolation and Boltzmann transport (14 atoms, 4 bands, 2,062 irreducible k-points): 1.9 min on 32 vCPUs (AMD EPYC).", "Together these used 7.8 vCPU-hours."]}}